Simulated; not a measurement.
{"reaction": "RhH(CO)3 + N2H4 → RhH(NH2)2(CO)3", "what": "Oxidative addition in the gas: the metal inserts into the N–NH2 bond of N2H4.", "about": "One reaction of two uncharged molecules in the gas. The first is a precursor for atomic layer or chemical vapour deposition, a fragment of one or the product of its earlier exchanges, and the other a co-reactant, etchant, by-product or radical that it may meet. Such reactions run where doses overlap, and are only analogues of those on a surface. The reaction was listed by rule, so the same pair may react faster in another way, and its molecules may never have been made. Each is taken as a monomer, though some, such as BH3 and many of Al's, dimerise. Formulas show which atoms are joined, and no multiple bonds.", "method": {"program": "PySCF 2.15.1, in Gaussian basis sets with density fitting. Elements beyond Kr have scalar-relativistic core potentials, and lighter ones no relativity.", "search": "The learned potential OrbMol-v2 searched each molecule's shapes, conformers and spins. It sought the path from random guesses with the bonds half made, and by drawing the free molecules together, and followed each saddle down on both sides. Isomers of one complex are taken to interconvert freely.", "structures": "The lowest few forms of each molecule and the lowest path's saddles were relaxed in ωB97X-D3(BJ), in def2-TZVP with def2-SVP on C and H. So were that path's intermediates, and the reactants' complex and the deepest one where the potential binds them by over 34 kJ/mol, in one whole spin. That functional also gave the harmonic vibrations (by finite differences), the dipoles, the Mayer bond orders and the Hirshfeld charges, whose free atoms are spherical, spin-restricted Hartree–Fock ones.", "energies": "Single points on those structures in def2-TZVPD, with no counterpoise correction. ωB97M-V is the main method, and each molecule has the spin that is lowest in it. Open shells are unrestricted, and so is a singlet saddle, pair's complex or molecule with a partly filled d shell, where ωB97X-D3(BJ) finds that lower. Those states were tested for stability only in that functional, from which the others start. The d⁰ molecules of Cr, Ru and Os were tested too, unless a doubt says otherwise, but are taken as open shells only where all four functionals prefer that by 8 kJ/mol or more, since exact exchange favours it. Other singlet molecules are restricted and untested. r²SCAN has no exact exchange, and usually puts barriers too low. Spin–orbit coupling is left out, but for the levels of free O, OH and halogen atoms, which are from separate first-order PBE0 runs in our DFT code.", "CCSD(T)": "On restricted Hartree–Fock orbitals with a frozen core, in def2-TZVPP, plus MP2's change on going to def2-QZVPP. It isn't extrapolated to a complete basis. Transition metals' outer s and p shells, and the d shells of Ga to Br and In to I, are correlated in these valence bases with no counterpoise correction, which overbinds their saddles and complexes (by up to 26 kJ/mol, or 39%, in a few tests in MP2).", "thermal_terms": "Ideal gases at 1 bar, of rigid rotors with unscaled harmonic vibrations, each in one conformer. The entropy of modes under about 100 cm⁻¹ is damped by Grimme's formula. All the methods share these terms.", "rates": "Transition-state theory from the free reactants over each saddle, with Eckart's tunnelling. That is in series with their meeting, as hard spheres 5 Å across, and with the products' parting, by detailed balance with such a meeting (or for a single product, with its falling apart at kT/h). They're forward rates, in the limit of high pressure, with any complex in a steady state. An error of 10 kJ/mol changes one eightfold at 300 °C. The shared entropies' error can be tenfold too, and isn't in the spread."}, "known_errors": ["Against measurements on small molecules, ωB97M-V missed three of our five marks. Its reaction enthalpies are off by 7 kJ/mol on average (8%) in 27 cases with no transition metal, which passed, and by 20 (24%) in 14 with one, which missed. Its 16 rates of abstraction are off threefold on average, which passed. Its 12 other rates are off twentyfold, and their changes between like cases by 106%, which missed. The worst are its only two of transition metals: Ti(NMe2)4 with NH3 is ten million times too slow, for no known reason, and Fe(CO)4 with H2, which changes spin, 20,000 times too fast. Its 20 activation energies are off by 7 kJ/mol (42%), which missed. In that order CCSD(T), which lacks that Ti case, is off by 6%, 16%, elevenfold, eightfold and 21%. Four more cases have no calculated rate. Nearly all the rates are of silanes and germanes, and none is of Mo, W, Ru, Rh or Ir, nor of an exchange between centres, a silylation, an addition to an oxo or a transfer of O.", "In 47 random cases with a rate, most of them small, a separate search from other random starts gave one over ten times higher in 1 (2%), by 300,000 times, and over ten times lower in 2.", "DFT refines only the potential's lowest saddle for a stage, unless that fails. "], "molecules": {"RhH(CO)3": {"spin": "singlet", "charges_e": ["Rh +0.07"], "dipole_D": 0.82, "symmetry_number": 2}, "N2H4": {"spin": "singlet", "reacting_bonds": ["N–N 1.42 Å, order 1.08"], "charges_e": ["N -0.23"], "dipole_D": 2.04, "symmetry_number": 2}, "RhH(NH2)2(CO)3": {"spin": "singlet", "reacting_bonds": ["Rh–N 2.05 Å, order 0.88", "Rh–N 2.05 Å, order 0.89"], "charges_e": ["Rh +0.36"], "dipole_D": 2.59, "symmetry_number": 1}}, "the_parted_bond_in_the_product": "N–N 2.80 Å, order 0.00", "reaction_enthalpy_at_298_K_kJ_mol": {"ωB97M-V": -1.4, "PW6B95-D3(BJ)": 10.2, "PBE0-D3(BJ)": 9.2, "r²SCAN-D4": -27.3, "CCSD(T)": -21.8, "range": "37.5 kJ/mol, 268% of their mean size", "signs": "differ"}, "of_which_zero_point_kJ_mol": 0.9, "reaction_entropy_at_298_K_J_mol_K": -151.2, "ωB97M-V_reaction_free_energy_at_1_bar_kJ_mol": {"100 °C": 55.3, "200 °C": 70.6, "300 °C": 85.6, "400 °C": 100.4}, "paths": [{"whole_spin": "singlet", "tries": 256, "path": "The lowest found. A lower one may exist.", "stages": [{"saddle_between": "the reactants' complex and the product, by descents in DFT", "imaginary_mode_cm-1": "672i", "enthalpy_over_the_free_reactants_at_298_K_kJ_mol": {"ωB97M-V": 222.5, "PW6B95-D3(BJ)": 215.9, "PBE0-D3(BJ)": 224.2, "r²SCAN-D4": 183.3, "CCSD(T)": 187.3, "range": "40.9 kJ/mol, 20% of their mean size", "signs": "agree"}, "of_which_zero_point_kJ_mol": -9.5, "entropy_at_298_K_J_mol_K": -124.0, "parting": ["N–N 2.03 Å, order 0.48"], "forming": ["Rh–N 2.39 Å, order 0.54", "Rh–N 2.00 Å, order 0.65"], "charge_on_the_first_reactants_atoms_e": -0.01, "spin_on_them": -0.29, "structure_Å": "Rh 0.00 0.00 0.00; C -0.80 0.70 -2.99; O 0.14 0.85 -3.60; C -1.91 -0.49 0.18; O -3.02 -0.72 0.24; C -0.21 1.82 0.37; O -0.28 2.94 0.61; H 1.50 0.46 -0.26; N 0.90 -1.57 1.56; H 0.12 -1.23 2.12; H 1.65 -0.89 1.70; N 0.62 -1.85 -0.44; H 1.59 -2.08 -0.52; H 0.10 -2.70 -0.23"}], "lowest_complexes_found": [{"what": "the reactants' complex", "enthalpy_over_the_free_reactants_at_298_K_kJ_mol": {"ωB97M-V": -46.3, "PW6B95-D3(BJ)": -37.3, "PBE0-D3(BJ)": -50.5, "r²SCAN-D4": -66.9, "range": "29.6 kJ/mol, 59% of their mean size", "signs": "agree"}, "entropy_at_298_K_J_mol_K": -155.3, "parting": ["N–N 1.43 Å, order 1.07"], "forming": ["Rh–N 3.08 Å, order 0.00", "Rh–N 2.23 Å, order 0.36"], "charge_on_the_first_reactants_atoms_e": -0.19}]}], "rates": {"°C": [100, 200, 300, 400], "log10_rate_constant_cm3_per_molecule_and_s": {"ωB97M-V": [-44.1, -37.5, -33.1, -30.0], "PW6B95-D3(BJ)": [-43.1, -36.7, -32.5, -29.5], "PBE0-D3(BJ)": [-44.3, -37.6, -33.3, -30.2], "r²SCAN-D4": [-38.6, -33.1, -29.5, -27.0], "CCSD(T)": [-39.1, -33.6, -29.9, -27.3], "range": [5.7, 4.5, 3.8, 3.2]}, "ωB97M-V_log10_chance_per_collision": [-34.7, -28.1, -23.8, -20.8], "ωB97M-V_limited_at_300_°C_by": "a saddle", "ωB97M-V_tunnelling_factor_at_the_highest_saddle": [1.3, 1.2, 1.1, 1.1]}, "doubts": ["A single product has to lose its energy in collisions, so at a reactor's low pressure the rate can be far lower, or the product may fall apart in another way.", "Some of these results are doubtful; see the notes after them."], "notes_on_the_results": {"doubts": ["The singlet saddle mixes spins (⟨S²⟩ is 0.18 in ωB97M-V, for 0), so one determinant describes it poorly, and nothing was projected out."]}, "run_times": ["search over shapes, conformers and spins, with the learned potential OrbMol-v2, 3 runs (6 to 14 atoms): 16 to 94 s each on 4 vCPUs (AMD EPYC).", "ωB97X-D3(BJ) relaxations and vibrations, and single points in four functionals, in PySCF (8 atoms): 1,799 s on 16 vCPUs (Intel Xeon).", "ωB97X-D3(BJ) relaxations and vibrations, and single points in four functionals, in PySCF (6 atoms): 35 s on 4 vCPUs (AMD EPYC).", "ωB97X-D3(BJ) relaxations and vibrations, and single points in four functionals, in PySCF (14 atoms): 1,437 s on 8 vCPUs (AMD EPYC).", "search for a reaction's path, with the learned potential OrbMol-v2, 3 runs (14 atoms): 378 to 763 s each on 16 vCPUs (AMD EPYC).", "ωB97X-D3(BJ) saddle search and vibrations, and single points in four functionals, in PySCF (14 atoms): 5,966 s on 8 vCPUs (AMD EPYC).", "ωB97X-D3(BJ) relaxation of a complex, its vibrations, and single points in four functionals, in PySCF (14 atoms): 1,067 s on 8 vCPUs (AMD EPYC).", "CCSD(T) in a triple-zeta basis, and MP2 in that and a quadruple-zeta one, in PySCF, 2 runs (14 atoms): 3,628 to 3,774 s each on 32 vCPUs (AMD EPYC).", "CCSD(T) in a triple-zeta basis, and MP2 in that and a quadruple-zeta one, in PySCF (8 atoms): 935 s on 16 vCPUs (AMD EPYC).", "CCSD(T) in a triple-zeta basis, and MP2 in that and a quadruple-zeta one, in PySCF (6 atoms): 22 s on 4 vCPUs (AMD EPYC)."]}